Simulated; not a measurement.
{"material": "P-3m1 CaMg₂N₂(0001) on P6₃mc InN(0001)A", "family": "junctions of semiconductors and insulators", "design": {"substrate": "InN", "film": "CaMg2N2", "fit": 1}, "method": "One abrupt interface between two stoichiometric slabs in vacuum, at 0 K, with the film strained to the substrate. Indices are on the axes of each space group's standard setting. Each crystal was relaxed beforehand in r²SCAN+rVV10 in VASP. The learned potential PET-MAD ranked its faces and endings, and with D3 chose the arrangement, and but for magnetic metals and some other magnets set the film's thinning and inner displacements and each slab's far face, which DFT holds as they are. r²SCAN+rVV10 in our DFT code (PAW, 480 eV, dipole correction) relaxed up to 6 Å on each side of the interface, and the same atoms of each slab alone, for up to three pairs of endings. The values are those of the pair with the highest work of separation less the cost of its two cuts, which is the potential's less what the bare slabs gain in DFT. Band edges are those of the unstrained bulk crystals in HSE06, plus any spin–orbit shift, lined up by the atoms' potentials in each slab's middle, and followed to the interface along any field there. The spin–orbit shifts of InN are HSE06's own, on that build. They're how far the whole zone's edges move, against the mean potential, when the coupling is turned on. A bare slab's levels follow its field only until a band edge reaches the Fermi level, but the dipole follows it all the way, as the joined cell's levels do.", "check_against_measurements": {"summary": "The valence offsets were compared with published measurements on 103 pairs, whatever face was measured, and the conduction offsets on 40, many of them derived from measured gaps. They were 0.91 and 0.93 eV off (root mean square). Half of the valence offsets were within 0.38 eV, but 19 missed by over 1 eV, and the worst by 3.9 eV. Sorted afterwards, those with a face that is said to be made neutral by a partly filled plane, or with a warning of a field, did no better than predicting no change, and those with a gap of over 6 eV were about 1.2 eV off. The work and the dipole are unchecked. About a fifth of the library was added after this comparison: most of its magnets, ordered alloys and semimetals, every crystal of over 24 atoms, and those with Pr, Nd or a noble gas.", "properties": {"valence offset": {"bar": "missed, with a mean error in a change of 0.92 eV, against a bar of 0.35 and 1.76 for predicting no change", "least_change_taken_as_resolved": "0.95 eV"}, "conduction offset": {"bar": "missed, with a mean error in a change of 0.70 eV, against a bar of 0.35 and 1.42 for predicting no change", "least_change_taken_as_resolved": "0.95 eV"}}}, "warnings": ["Nothing tests how far the two crystals would react in time, or whether this interface could be grown. Other faces, endings or oxygen contents can give very different values."], "caution": "Some of these results are doubtful; see the notes after them.", "substrate": {"formula": "InN", "space_group": "P6_3mc", "lattice_lengths_A": [3.54, 3.54, 5.723], "face": "(0001)A", "cells_in_the_ending": 4, "outer_planes_before_relaxing": "In₃, N₄ at 0.7 Å, In₄ at 2.9 Å", "on_the_relaxed_bare_face": "each element's outermost atom lies at a depth of 0.0 Å for In and 0.3 Å for N", "hse06_gap_eV": 0.68, "r2scan_rvv10_gap_without_spin_orbit_coupling_eV": 0.04, "spin_orbit_coupling_included": true, "bare_ionisation_energy_eV": null, "bare_electron_affinity_eV": null}, "film": {"formula": "CaMg2N2", "space_group": "P-3m1", "lattice_lengths_A": [3.523, 3.523, 6.041], "face": "(0001)", "cells_in_the_ending": 1, "outer_planes_before_relaxing": "Mg, N at 0.6 Å, Ca at 2.2 Å", "on_the_relaxed_bare_face": "each element's outermost atom lies at a depth of 0.0 Å for Mg, 0.6 Å for N and 2.2 Å for Ca", "note": "The lattice lengths are the unstrained crystal's, and the bare levels the strained film's.", "hse06_gap_eV": 3.31, "r2scan_rvv10_gap_without_spin_orbit_coupling_eV": 2.78, "spin_orbit_coupling_included": false, "bare_ionisation_energy_eV": 3.83, "bare_electron_affinity_eV": 0.52}, "fit": "4 cells of CaMg₂N₂(0001) on 4 of InN(0001)A, with [2-1-10] along [11-20], in 43.4 Å² and 124 atoms; the film is strained by +0.5% and +0.5% in the plane and −0.2% along its normal", "values": {"valence_offset_eV": 0.43, "conduction_offset_eV": 3.05, "work_of_separation_J_per_m2": 2.34, "shortest_distance_across_A": 2.11, "interface_dipole_eV": -0.75, "alignment": "staggered (type II), with the lower conduction edge in InN and the higher valence edge in CaMg₂N₂"}, "standard_errors": {"valence_offset_eV": 0.2, "conduction_offset_eV": 0.2, "interface_dipole_eV": 0.2}, "definitions": {"valence_offset_eV": "The film's valence edge less the substrate's.", "conduction_offset_eV": "The film's conduction edge less the substrate's.", "work_of_separation_J_per_m2": "The energy to part the interface into two relaxed slabs, with the film still strained.", "shortest_distance_across_A": "The shortest distance between an atom of the substrate and one of the film.", "interface_dipole_eV": "How far joining raises the film's levels against the substrate's, from where a common vacuum level puts them.", "standard_errors": "Rough allowances for tied endings, a field in a slab, charge in r²SCAN's bands or a semimetal's gap on the k-mesh. They aren't statistical, and leave out the method's own error."}, "search": ["the learned potential PET-MAD, with D3's dispersion, relaxed 32 placings of 2 pairs of endings, and has a work of separation of 2.39 J/m² for this one", "InN(0001)A is made neutral by a partly filled outer plane, and ends, before relaxing and in 4 cells of its face, in In₃, N₄ at 0.7 Å, In₄ at 2.9 Å", "CaMg₂N₂ ends, before relaxing and in one cell of its face, in Mg, N at 0.6 Å, Ca at 2.2 Å"], "other_endings": null, "bonding": "shortest distance across 2.11 Å (Mg–N, the film's atom first); contacts within 1.17 times their covalent radii and 0.7 Å of both atoms' shortest: Mg–N 9.2 per nm² at 2.11–2.30 Å, N–In 6.9 per nm² at 2.34 Å, Mg–In 20.7 per nm² at 2.78–2.83 Å", "structure": {"cell_A": [[7.081, 0.0, 0.0], [-3.54, 6.132, 0.0], [0.0, 0.0, 56.0]], "symbols": "In N N N N In In In In N N N N In In In In N N N N In In In In N N N N In In In In N N N N In In In In N N N N In In In In N N N N In In In In N N N N In In In Mg N Ca N Mg Mg N Ca N Mg Mg N Ca N Mg Mg N Ca N Mg Mg N Ca N Mg Mg N Ca N Mg Mg N Ca N Mg Mg N Ca N Mg Mg N Ca N Mg Mg N Ca N Mg Mg N Ca N Mg Mg N Ca N Mg", "substrate_atoms": 64, "positions_from_the_learned_potential_A": [[5.3, 1.02, 7.62], [5.31, 1.02, 9.81], [3.54, 4.08, 10.02], [1.77, 1.02, 10.02], [-0.0, 4.08, 10.02], [1.77, 5.09, 10.49], [3.53, 2.05, 10.49], [-1.77, 5.11, 10.43], [0.01, 2.05, 10.49], [1.77, 5.12, 12.69], [3.55, 2.04, 12.69], [-1.77, 5.11, 12.67], [-0.01, 2.04, 12.69], [5.31, 1.02, 13.34], [3.54, 4.09, 13.31], [1.77, 1.02, 13.31], [-0.0, 4.09, 13.31], [5.31, 1.02, 15.5], [3.54, 4.09, 15.5], [1.77, 1.02, 15.5], [-0.0, 4.09, 15.5], [1.77, 5.11, 16.19], [3.54, 2.04, 16.19], [-1.77, 5.11, 16.19], [-0.0, 2.04, 16.19], [1.77, 5.11, 18.36], [3.54, 2.04, 18.36], [-1.77, 5.11, 18.36], [-0.0, 2.04, 18.36], [5.31, 1.02, 19.05], [3.54, 4.09, 19.05], [1.77, 1.02, 19.05], [-0.0, 4.09, 19.05], [5.31, 1.02, 21.22], [3.54, 4.09, 21.22], [1.77, 1.02, 21.22], [-0.0, 4.09, 21.22], [1.77, 5.11, 21.91], [3.54, 2.04, 21.91], [-1.77, 5.11, 21.91], [-0.0, 2.04, 21.91], [1.77, 5.11, 24.08], [3.54, 2.04, 24.08], [-1.77, 5.11, 24.08], [-0.0, 2.04, 24.08], [5.31, 1.02, 24.77], [3.54, 4.09, 24.77], [1.77, 1.02, 24.77], [-0.0, 4.09, 24.77], [5.31, 1.02, 26.9], [3.52, 4.08, 26.96], [1.77, 1.04, 26.96], [0.01, 4.08, 26.96], [1.77, 5.17, 27.65], [3.59, 2.02, 27.65], [-1.77, 5.11, 27.54], [-0.05, 2.02, 27.65], [1.77, 5.2, 29.8], [3.61, 2.01, 29.8], [-1.77, 5.12, 29.76], [-0.07, 2.01, 29.8], [3.49, 4.06, 30.15], [1.77, 1.09, 30.14], [0.05, 4.07, 30.15], [5.31, 1.04, 48.38], [-0.0, 2.06, 47.79], [-1.77, 3.08, 46.2], [5.31, 1.04, 44.58], [-0.0, 2.06, 44.03], [5.31, 1.04, 42.35], [-0.0, 2.06, 41.79], [-1.77, 3.08, 40.18], [5.31, 1.04, 38.57], [-0.0, 2.06, 38.01], [5.31, 1.04, 36.33], [-0.0, 2.06, 35.79], [5.31, 3.05, 34.22], [5.31, 1.03, 32.89], [-0.22, 1.93, 31.89], [1.77, 1.04, 48.38], [3.54, 2.06, 47.79], [1.77, 3.08, 46.2], [1.77, 1.04, 44.58], [3.54, 2.06, 44.03], [1.77, 1.04, 42.35], [3.54, 2.06, 41.79], [1.77, 3.08, 40.18], [1.77, 1.04, 38.57], [3.54, 2.06, 38.01], [1.77, 1.06, 36.32], [3.54, 2.06, 35.79], [1.77, 3.07, 33.95], [1.77, 1.03, 32.48], [3.75, 1.92, 31.89], [3.54, 4.1, 48.38], [-1.77, 5.12, 47.79], [0.0, 0.02, 46.2], [3.54, 4.1, 44.58], [-1.77, 5.12, 44.03], [3.54, 4.1, 42.35], [-1.77, 5.12, 41.79], [-0.0, 0.01, 40.18], [3.54, 4.1, 38.57], [-1.77, 5.12, 38.01], [3.51, 4.09, 36.32], [-1.77, 5.12, 35.78], [7.06, 0.03, 34.22], [3.54, 4.09, 32.48], [-1.77, 5.12, 32.04], [-0.0, 4.1, 48.38], [1.77, 5.12, 47.79], [3.54, 0.02, 46.2], [-0.0, 4.1, 44.58], [1.77, 5.12, 44.03], [-0.0, 4.1, 42.35], [1.77, 5.12, 41.79], [3.54, 0.01, 40.18], [-0.0, 4.1, 38.57], [1.77, 5.12, 38.01], [0.02, 4.09, 36.32], [1.77, 5.12, 35.79], [3.57, 0.02, 34.22], [0.0, 4.1, 32.48], [1.77, 5.37, 31.89]], "relaxed_positions_A": [[5.3, 1.02, 7.62], [5.31, 1.02, 9.81], [3.54, 4.08, 10.02], [1.77, 1.02, 10.02], [-0.0, 4.08, 10.02], [1.77, 5.09, 10.49], [3.53, 2.05, 10.49], [-1.77, 5.11, 10.43], [0.01, 2.05, 10.49], [1.77, 5.12, 12.69], [3.55, 2.04, 12.69], [-1.77, 5.11, 12.67], [-0.01, 2.04, 12.69], [5.31, 1.02, 13.34], [3.54, 4.09, 13.31], [1.77, 1.02, 13.31], [-0.0, 4.09, 13.31], [5.31, 1.02, 15.5], [3.54, 4.09, 15.5], [1.77, 1.02, 15.5], [0.0, 4.09, 15.5], [1.77, 5.11, 16.19], [3.54, 2.04, 16.19], [-1.77, 5.11, 16.19], [0.0, 2.04, 16.19], [1.77, 5.11, 18.36], [3.54, 2.04, 18.36], [-1.77, 5.11, 18.36], [0.0, 2.04, 18.36], [5.31, 1.02, 19.05], [3.54, 4.09, 19.05], [1.77, 1.02, 19.05], [0.0, 4.09, 19.05], [5.31, 1.02, 21.22], [3.54, 4.09, 21.22], [1.77, 1.02, 21.22], [0.0, 4.09, 21.22], [1.77, 5.11, 21.91], [3.54, 2.04, 21.91], [-1.77, 5.11, 21.91], [0.0, 2.04, 21.91], [1.77, 5.11, 24.08], [3.54, 2.04, 24.08], [-1.77, 5.11, 24.08], [0.0, 2.04, 24.08], [5.31, 1.02, 24.77], [3.54, 4.09, 24.77], [1.77, 1.02, 24.77], [0.0, 4.09, 24.77], [5.31, 1.02, 26.89], [3.53, 4.08, 26.96], [1.77, 1.04, 26.96], [0.01, 4.08, 26.96], [1.77, 5.17, 27.65], [3.59, 2.02, 27.65], [-1.77, 5.11, 27.54], [-0.05, 2.02, 27.65], [1.77, 5.2, 29.8], [3.61, 2.01, 29.8], [-1.77, 5.12, 29.76], [-0.08, 2.01, 29.8], [3.49, 4.07, 30.16], [1.77, 1.08, 30.16], [0.05, 4.07, 30.16], [5.31, 1.03, 48.41], [-0.0, 2.05, 47.83], [-1.77, 3.08, 46.23], [5.31, 1.03, 44.61], [-0.0, 2.05, 44.06], [5.31, 1.03, 42.38], [-0.0, 2.05, 41.82], [-1.77, 3.08, 40.21], [5.31, 1.03, 38.6], [-0.0, 2.05, 38.04], [5.31, 1.03, 36.36], [-0.0, 2.05, 35.8], [5.31, 3.05, 34.24], [5.31, 1.03, 32.9], [-0.22, 1.93, 31.91], [1.77, 1.03, 48.41], [3.54, 2.05, 47.83], [1.77, 3.08, 46.23], [1.77, 1.03, 44.61], [3.54, 2.05, 44.06], [1.77, 1.03, 42.38], [3.54, 2.05, 41.82], [1.77, 3.08, 40.21], [1.77, 1.03, 38.6], [3.54, 2.05, 38.04], [1.77, 1.06, 36.34], [3.54, 2.05, 35.8], [1.77, 3.07, 33.98], [1.77, 1.03, 32.5], [3.75, 1.93, 31.91], [3.54, 4.1, 48.41], [-1.77, 5.12, 47.83], [0.0, 0.01, 46.23], [3.54, 4.1, 44.61], [-1.77, 5.12, 44.06], [3.54, 4.1, 42.38], [-1.77, 5.12, 41.82], [-0.0, 0.01, 40.21], [3.54, 4.1, 38.6], [-1.77, 5.12, 38.04], [3.52, 4.08, 36.34], [-1.77, 5.12, 35.79], [7.06, 0.02, 34.24], [3.54, 4.09, 32.5], [-1.77, 5.12, 32.06], [-0.0, 4.1, 48.41], [1.77, 5.12, 47.83], [3.54, 0.01, 46.23], [-0.0, 4.1, 44.61], [1.77, 5.12, 44.06], [-0.0, 4.1, 42.38], [1.77, 5.12, 41.82], [3.54, 0.01, 40.21], [-0.0, 4.1, 38.6], [1.77, 5.12, 38.04], [0.02, 4.08, 36.34], [1.77, 5.12, 35.8], [3.56, 0.02, 34.24], [0.0, 4.09, 32.5], [1.77, 5.36, 31.91]], "largest_force_eV_per_A": 0.025}, "notes_on_the_results": {"warnings": ["The slab of InN carries a field, by which its levels are put 0.37 eV lower at the interface than in its middle. The values are less sure for that.", "Alone, the slab of InN has states deep in its gap, as a face that isn't fully reconstructed does. Its bare levels, the dipole and the work may therefore be far from a real surface's, and so may the line-up where the crystals hardly bond.", "r²SCAN all but closes InN's gap, so its edges are less sure.", "In r²SCAN's narrower gaps the two crystals' bands overlap, so charge that passes between them may make the offsets too small.", "The comparison with measurements had no search of the whole zone, and took every spin–orbit shift from r²SCAN, so it doesn't test how the edges of InN are found here."], "why_null": "Values of other_endings, bare_ionisation_energy_eV and bare_electron_affinity_eV that aren't known to be sound are left out."}, "run_times": ["structure search with the learned potential PET-MAD and D3 (124 atoms): 434 s on 16 vCPUs (AMD EPYC).", "r²SCAN+rVV10 potentials and edges of a bulk crystal in our DFT code, 2 runs (4 to 5 atoms): 4 to 5 s each on 16 vCPUs (AMD EPYC).", "HSE06 band edges of a bulk crystal in our DFT code, 2 runs (4 to 5 atoms): 5 to 6 s each on 16 vCPUs (AMD EPYC).", "r²SCAN+rVV10 relaxation of a slab in our DFT code, 5 runs (60 to 124 atoms): 95 to 878 s each on 16 vCPUs (AMD EPYC).", "r²SCAN+rVV10 single point of a slab in our DFT code, 5 runs (60 to 124 atoms): 35 to 228 s each on 16 vCPUs (AMD EPYC, Intel Xeon).", "HSE06 band edges of InN, at listed points and over the zone, in our DFT code (4 atoms): 10 s on 16 vCPUs (AMD EPYC).", "HSE06 band edges of InN over the zone, without and with spin–orbit coupling, each started from r²SCAN, in our DFT code (4 atoms): 100 s on 16 vCPUs (Intel Xeon).", "HSE06 band edges of CaMg₂N₂, at listed points and over the zone, in our DFT code (5 atoms): 10 s on 16 vCPUs (AMD EPYC)."]}